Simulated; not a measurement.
{"series": "Adsorption of the compounds MMe4 on hydroxylated α-Al₂O₃(0001), with 15.3 bridging OH per nm²", "what_changes": "the central atom M", "about": "These values are gathered from the members' own records, and the series may have further members that aren't given here. A pair of members is compared in the methods that have both. The methods disagree on it if two put it in opposite orders, each by more than any stated margin, and it's otherwise too close to tell if one is within that margin. Signs are counted likewise. A percentage is null where the mean size is within the margin. Agreement between methods doesn't show that they're right.", "quantities": [{"quantity": "adsorption energy, in eV", "methods_and_checks": ["Plane-wave PAW DFT, with one adsorbate in a periodic slab's cell. A learned potential proposed the poses, r²SCAN+rVV10 relaxed the best, and the other functionals took its lowest structure, which they relaxed again on metals and left as it was elsewhere, so another form may be lower in them. Each value is for the lowest structure found in which the adsorbate stays whole, counted from the clean slab and the free adsorbate, and is negative for binding. A member that reacted in every start, or in effect in its lowest structure, is missing. Reactions weren't searched for and no barrier was calculated, so a member with no remark on a lower product may be only metastable too. Members can also differ in their cell, as each one's coverage shows, and unlike surfaces in their slab's thickness and in how fully they're ended."], "members": [{"member": "SiMe4", "note": "0.7 per nm²; no bond to the surface; its class is unchecked against measurements", "r²SCAN+rVV10": -0.44, "rev-vdW-DF2": -0.39, "RPBE-D3": -0.5, "HSE06-D3": -0.55, "ωB97M-V": -0.47}, {"member": "GeMe4", "note": "0.7 per nm²; no bond to the surface; its class is unchecked against measurements", "r²SCAN+rVV10": -0.45, "rev-vdW-DF2": -0.39, "RPBE-D3": -0.53, "HSE06-D3": -0.55, "ωB97M-V": -0.49}, {"member": "SnMe4", "note": "0.7 per nm²; no bond to the surface; its class is unchecked against measurements", "r²SCAN+rVV10": -0.52, "rev-vdW-DF2": -0.45, "RPBE-D3": -0.59, "HSE06-D3": -0.63, "ωB97M-V": -0.55}], "agreement": {"margin": 0.05, "all methods": {"on_each_member's_sign": {"agree": 3, "disagree": 0}, "on_each_pair's_order": {"agree": 2, "disagree": 0, "too_close_to_tell": 1}}, "rev-vdW-DF2 against r²SCAN+rVV10": {"on_each_member's_sign": {"agree": 3, "disagree": 0}, "on_each_pair's_order": {"agree": 2, "disagree": 0, "too_close_to_tell": 1}, "mean_difference": 0.06, "mean_absolute_difference_as_percent_of_the_mean_size": 12.8, "mean_absolute_difference_in_changes_between_members_as_percent_of_their_mean_size": 25.0}, "RPBE-D3 against r²SCAN+rVV10": {"on_each_member's_sign": {"agree": 3, "disagree": 0}, "on_each_pair's_order": {"agree": 2, "disagree": 0, "too_close_to_tell": 1}, "mean_difference": -0.07, "mean_absolute_difference_as_percent_of_the_mean_size": 14.9, "mean_absolute_difference_in_changes_between_members_as_percent_of_their_mean_size": 25.0}, "HSE06-D3 against r²SCAN+rVV10": {"on_each_member's_sign": {"agree": 3, "disagree": 0}, "on_each_pair's_order": {"agree": 2, "disagree": 0, "too_close_to_tell": 1}, "mean_difference": -0.107, "mean_absolute_difference_as_percent_of_the_mean_size": 22.7, "mean_absolute_difference_in_changes_between_members_as_percent_of_their_mean_size": 12.5}, "ωB97M-V against r²SCAN+rVV10": {"on_each_member's_sign": {"agree": 3, "disagree": 0}, "on_each_pair's_order": {"agree": 2, "disagree": 0, "too_close_to_tell": 1}, "mean_difference": -0.0333, "mean_absolute_difference_as_percent_of_the_mean_size": 7.1, "mean_absolute_difference_in_changes_between_members_as_percent_of_their_mean_size": 12.5}}}]}